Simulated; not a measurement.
{"series": "Pairs of a vacancy of As with a defect on a site of As in zinc-blende AlAs, at the charge +2", "what_changes": "the partner", "about": "These values are gathered from the members' own records, and the series may have further members that aren't given here. A pair of members is compared in the methods that have both. The methods disagree on it if two put it in opposite orders, each by more than any stated margin, and it's otherwise too close to tell if one is within that margin. Signs are counted likewise. A percentage is null where the mean size is within the margin. Agreement between methods doesn't show that they're right.", "quantities": [{"quantity": "the relaxation volume with the Fermi level tied to the conduction band's edge, in Å³", "methods_and_checks": ["Plane-wave PAW DFT, from supercells' stresses, with each method on its own lattice. Against measurements, and as a share of their mean size, HSE06 missed the volumes of 12 dopants in Si, Ge, GaAs and diamond by 20% on average, the pressure shifts of 16 levels in Si, Ge, GaAs and InP by 19%, and the traceless dipoles of 6 defects in Si and diamond by 26%, with every clear sign right. Most of those levels' shifts are largely the band's own. No other host was checked, and so no oxide or nitride."], "members": [{"member": "C on a site of As", "HSE06": -19.2, "DD-r²SCAN": -18.3, "r²SCAN": -18.6}, {"member": "Te on a site of As", "note": "In the search this pair lay above its separated parts at every Fermi level, so it isn't bound, and would last only while they can't move.", "HSE06": -3.3, "DD-r²SCAN": -2.2, "r²SCAN": -2.7}], "agreement": {"margin": 0.7, "all methods": {"on_each_member's_sign": {"agree": 2, "disagree": 0}, "on_each_pair's_order": {"agree": 1, "disagree": 0}}, "DD-r²SCAN against HSE06": {"on_each_member's_sign": {"agree": 2, "disagree": 0}, "on_each_pair's_order": {"agree": 1, "disagree": 0}, "mean_difference": 1.0, "mean_absolute_difference_as_percent_of_the_mean_size": 8.9, "mean_absolute_difference_in_changes_between_members_as_percent_of_their_mean_size": 1.3}, "r²SCAN against HSE06": {"on_each_member's_sign": {"agree": 2, "disagree": 0}, "on_each_pair's_order": {"agree": 1, "disagree": 0}, "mean_difference": 0.6, "mean_absolute_difference_as_percent_of_the_mean_size": 5.3, "mean_absolute_difference_in_changes_between_members_as_percent_of_their_mean_size": 0.0}}}]}